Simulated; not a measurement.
{"subject": "Diffusion of the Mo interstitial along the (103)[010] symmetric tilt boundary of MoSi2 (C11b)", "series": ["Interstitials diffusing along the (103)[010] symmetric tilt boundary of MoSi2 (C11b), in which the moving element changes", "Diffusion of the Mo interstitial along grain boundaries of MoSi2 (C11b), in which the boundary changes"], "method": "Plane-wave PAW r²SCAN, at a cutoff of 450 eV, with no spin–orbit coupling, zero-point energy, tunnelling or entropy. The periodic cell has 180 sites and one defect, 10.1 Å from its images. Its size is fixed, as are the atoms at its second boundary, 12.1 Å away. The perfect crystal's cell has 81 sites, and meshes that are about as dense. The perfect crystal's lowest form was also relaxed in r²SCAN in a cell of 432 sites. That changes its lowest energy by -0.38 eV in r²SCAN, -0.35 eV in PBEsol and -0.33 eV in RPBE, and the segregation energies count from there. The perfect crystal's barriers are still the smaller cell's. A learned potential proposed the defect's forms and the hops between them, some of several atoms at once, within about 4.5 Å of the boundary. An optimiser of ours then relaxed on r²SCAN's forces the forms that might be lowest, and the forms and saddles of the lowest routes, aiming at 0.03 eV/Å, on 4 k-points and with a Gaussian smearing of 0.25 eV. Those runs had no spin. For some lesser hop it found only a path that stays under the route's top, and no saddle. Hops in which atoms pass from site to site in a ring round the cell, or that take an antisite about half its width from the rest of the defect, were left out. Each relaxed hop was traced from end to end, in steps that move no atom by more than about 1 Å, so a short one may have no points but its ends and its top. No frequencies were calculated. Each energy is a single point on 24 k-points, with a search for lower electronic states, extrapolated from a smearing of 0.15 eV. There the program solves a few k-points and interpolates to the rest, and the search's trials take a coarser mesh. The other methods are such single points on r²SCAN's deciding structures, on 24 k-points, scaled to their own volume of MoSi2: PBEsol (300 eV, lengths × 0.9978) and RPBE (300 eV, lengths × 1.0101). Lengths, charges and moments are r²SCAN's. A route is a chain of hops that carries the defect on without end, at least partly along the named direction, and its migration barrier is its highest point over that defect's lowest form. Forms with Mo on the other element's site, beside an extra atom of that, were sought too, and a barrier counts from one if it's lowest. Hops to them weren't sought systematically, though any that turned up count, and that atom wasn't followed away. The clean boundary has the crystal's composition, and a strongly bound defect may mean that a real one doesn't. Each migration barrier counts from the lowest state in its own cell, so where the boundary binds the mover it can have a higher one than the crystal and still carry more.", "known_errors": "In random cases without a gap, a second search, twice as hard and on another potential, changed the easiest direction's value by 0.03 eV on average (2% of the mean value), and by over 0.1 eV in 4 of 32, and the other direction's by 0.02 eV on average (1% of the mean value), and by over 0.1 eV in 3 of 32. In tests, mostly of metals' grain boundaries, a new search in a cell of about twice the area changed the easiest direction's value by 0.15 eV on average (8% of the mean value), and by over 0.1 eV in 7 of 12, and the other direction's by 0.13 eV on average (6% of the mean value), and by over 0.1 eV in 3 of 11. One ordered boundary or interface at 0 K isn't a real one, which is more disordered and has many routes. In MoSi2 and WSi2 a defect's energy can converge slowly with the cell's size. So a weak binding's sign may differ at a lower coverage. ", "lab_check": "Too few measurements could be compared to pass or fail our migration barriers in conducting compounds. The mean error of r²SCAN was 1.56 eV for 3 loosely measured activation energies of guests in films of TiN (205% of their size, with all of ours too high). Such measurements disagree widely, and a film may have open gaps between its grains.", "clean_boundary": {"method": "r²SCAN", "crystal": "C11b", "disorientation_deg": 78.4, "energy_J_m2": 0.788, "excess_volume_A": -0.0, "work_of_separation_J_m2": 4.03, "roomiest_hole_radius_A": 1.75, "roomiest_hole_radius_in_the_bulk_A": 1.73, "repeat_in_coincidence_cells": 1, "found_by": "A search of 3,470 trials on interatomic potentials, ranked by the learned PET-MAD, varied the grains' slide, the boundary's number of atoms and its repeat, at the crystal's composition. r²SCAN relaxed the lowest candidates, and this is the lowest of those that ended soundly, or the simplest that ties with it."}, "in_the_perfect_crystal": [{"defect": "the Mo interstitial", "searched": {"PET-MAD": {"starts": 139, "forms": 4, "paths": 964}, "r²SCAN": {"forms": 5, "paths": 8, "further_tops_looked_at": 7}}, "forms": [{"form": "A", "atoms_between_sites": ["Mo", "Si"], "Mo_atom_farthest_off_a_site": {"neighbours_A": {"Si": [2.34, 2.35, 2.35, 2.38, 2.76], "Mo": [2.48, 2.48, 2.82]}, "next_atom_beyond_those_A": 3.3, "Voronoi_volume_A3": 13.0, "from_the_nearest_Mo_site_A": 2.22}, "host_atoms_well_off_their_sites": 2, "over_the_lowest_form_eV": {"r²SCAN": 0.0}}, {"form": "B", "antisites": ["Mo on Si"], "atoms_between_sites": ["Si", "Si"], "Mo_atom_farthest_off_a_site": {"neighbours_A": {"Si": [2.49, 2.56, 2.76, 2.76, 2.89, 2.89, 2.98], "Mo": [2.59, 2.6, 2.77, 2.77, 2.97]}, "next_atom_beyond_those_A": 3.25, "Voronoi_volume_A3": 14.7, "from_the_nearest_Mo_site_A": 2.32}, "host_atoms_well_off_their_sites": 2, "over_the_lowest_form_eV": {"r²SCAN": 0.96}}, {"form": "C", "antisites": ["Mo on Si"], "atoms_between_sites": ["Si"], "Mo_atom_farthest_off_a_site": {"neighbours_A": {"Mo": [2.57, 2.75, 2.75, 2.76, 2.76], "Si": [2.57, 2.58, 2.62, 2.63, 2.63, 2.63, 2.7, 3.21, 3.22]}, "next_atom_beyond_those_A": 4.05, "Voronoi_volume_A3": 13.3, "from_the_nearest_Mo_site_A": 2.49, "moment_muB": 0.65}, "host_atoms_well_off_their_sites": 2, "over_the_lowest_form_eV": {"r²SCAN": 0.97}}, {"form": "D", "atoms_between_sites": ["Mo", "Si", "Si"], "Mo_atom_farthest_off_a_site": {"neighbours_A": {"Si": [2.11, 2.11, 2.63, 2.63, 2.63, 2.63], "Mo": [2.49, 2.49]}, "next_atom_beyond_those_A": 3.17, "Voronoi_volume_A3": 12.2, "from_the_nearest_Mo_site_A": 2.26, "Bader_charge_e": -0.87}, "host_atoms_well_off_their_sites": 1, "over_the_lowest_form_eV": {"r²SCAN": 1.38}}], "main_hops": [{"hop": 1, "between_forms": ["A", "A"], "atoms_that_move_A": [["Si", 1.44], ["Si", 1.44], ["Mo", 1.35]], "Si_at_the_top": {"neighbours_A": {"Mo": [2.27, 2.42, 2.42, 2.51], "Si": [2.35, 2.35, 2.54, 2.74]}, "next_atom_beyond_those_A": 3.19, "Voronoi_volume_A3": 12.5, "Bader_charge_e": 0.15}, "top_over_its_two_ends_eV": {"r²SCAN": [0.81, 0.81]}, "top_over_the_lowest_form_eV": {"r²SCAN": 0.81}}, {"hop": 2, "between_forms": ["A", "A"], "atoms_that_move_A": [["Si", 1.93], ["Mo", 1.31]], "Si_at_the_top": {"neighbours_A": {"Mo": [2.12, 2.17], "Si": [2.25]}, "next_atom_beyond_those_A": 2.55, "Voronoi_volume_A3": 11.7, "Bader_charge_e": 0.57}, "top_over_its_two_ends_eV": {"r²SCAN": [1.38, 1.38]}, "top_over_the_lowest_form_eV": {"r²SCAN": 1.38}}], "lowest_route_in_any_direction": {"hops_in_a_repeat": 3, "repeat_A": 3.2, "highest_hop": 2, "migration_barrier_eV": {"r²SCAN": 1.38, "PBEsol": 1.23, "RPBE": 1.26}}}], "at_the_boundary": [{"defect": "the Mo interstitial", "searched": {"PET-MAD": {"starts": 219, "forms": 33, "paths": 717}, "r²SCAN": {"forms": 23, "paths": 23, "further_tops_looked_at": 47}}, "forms": [{"form": "A", "atoms_between_sites": ["Mo", "Si"], "Mo_atom_farthest_off_a_site": {"height_A": 0.0, "neighbours_A": {"Si": [2.24, 2.26, 2.27, 2.37, 2.37], "Mo": [2.46]}, "next_atom_beyond_those_A": 2.95, "Voronoi_volume_A3": 12.0, "from_the_nearest_Mo_site_A": 2.28}, "host_atoms_well_off_their_sites": 1, "over_the_lowest_form_eV": {"r²SCAN": 0.0}}, {"form": "B", "atoms_between_sites": ["Mo", "Si"], "Mo_atom_farthest_off_a_site": {"height_A": 1.72, "neighbours_A": {"Si": [2.33, 2.47, 2.47, 2.48, 2.52], "Mo": [2.4, 2.41]}, "next_atom_beyond_those_A": 2.99, "Voronoi_volume_A3": 13.0, "from_the_nearest_Mo_site_A": 2.04}, "host_atoms_well_off_their_sites": 2, "over_the_lowest_form_eV": {"r²SCAN": 1.06}}, {"form": "C", "atoms_between_sites": ["Mo", "Si"], "Mo_atom_farthest_off_a_site": {"height_A": 0.13, "neighbours_A": {"Si": [2.18, 2.26, 2.39, 2.4, 2.56], "Mo": [2.61]}, "next_atom_beyond_those_A": 2.79, "Voronoi_volume_A3": 12.8, "from_the_nearest_Mo_site_A": 2.43}, "host_atoms_well_off_their_sites": 2, "over_the_lowest_form_eV": {"r²SCAN": 1.14}}, {"form": "D", "atoms_between_sites": ["Mo", "Si"], "Mo_atom_farthest_off_a_site": {"height_A": 0.72, "neighbours_A": {"Si": [2.26, 2.3, 2.51, 2.51], "Mo": [2.41]}, "next_atom_beyond_those_A": 2.78, "Voronoi_volume_A3": 13.3, "from_the_nearest_Mo_site_A": 2.08}, "host_atoms_well_off_their_sites": 2, "over_the_lowest_form_eV": {"r²SCAN": 1.34}}, {"form": "E", "atoms_between_sites": ["Mo", "Si"], "Mo_atom_farthest_off_a_site": {"height_A": 0.72, "neighbours_A": {"Si": [2.26, 2.3, 2.51, 2.51], "Mo": [2.4]}, "next_atom_beyond_those_A": 2.77, "Voronoi_volume_A3": 13.3, "from_the_nearest_Mo_site_A": 2.06}, "host_atoms_well_off_their_sites": 2, "over_the_lowest_form_eV": {"r²SCAN": 1.34}}, {"form": "F", "atoms_between_sites": ["Mo", "Si"], "Mo_atom_farthest_off_a_site": {"height_A": 2.02, "neighbours_A": {"Si": [2.35, 2.36, 2.4, 2.4, 2.69], "Mo": [2.48, 2.49, 2.87]}, "next_atom_beyond_those_A": 3.24, "Voronoi_volume_A3": 13.2, "from_the_nearest_Mo_site_A": 2.16}, "host_atoms_well_off_their_sites": 2, "over_the_lowest_form_eV": {"r²SCAN": 1.48}}, {"form": "G", "antisites": ["Mo on Si"], "atoms_between_sites": ["Si", "Si"], "Mo_atom_farthest_off_a_site": {"height_A": 0.14, "neighbours_A": {"Si": [2.47, 2.6, 2.61, 2.73, 2.73, 3.01, 3.11], "Mo": [2.54, 2.63, 2.69, 2.74, 2.74, 2.88]}, "next_atom_beyond_those_A": 3.3, "Voronoi_volume_A3": 13.7, "from_the_nearest_Mo_site_A": 2.46}, "host_atoms_well_off_their_sites": 2, "over_the_lowest_form_eV": {"r²SCAN": 1.48}}, {"form": "H", "atoms_between_sites": ["Mo", "Si"], "Mo_atom_farthest_off_a_site": {"height_A": 2.6, "neighbours_A": {"Si": [2.35, 2.39, 2.39, 2.4, 2.72], "Mo": [2.48, 2.48, 2.89]}, "next_atom_beyond_those_A": 3.26, "Voronoi_volume_A3": 13.2, "from_the_nearest_Mo_site_A": 2.11}, "host_atoms_well_off_their_sites": 2, "over_the_lowest_form_eV": {"r²SCAN": 1.69}}, {"form": "I", "atoms_between_sites": ["Mo", "Si"], "Mo_atom_farthest_off_a_site": {"height_A": 3.37, "neighbours_A": {"Si": [2.33, 2.36, 2.39, 2.43, 2.73], "Mo": [2.48, 2.56, 2.92]}, "next_atom_beyond_those_A": 3.18, "Voronoi_volume_A3": 13.2, "from_the_nearest_Mo_site_A": 1.99}, "host_atoms_well_off_their_sites": 2, "over_the_lowest_form_eV": {"r²SCAN": 1.86}}, {"form": "J", "atoms_between_sites": ["Mo", "Si"], "Mo_atom_farthest_off_a_site": {"height_A": 3.97, "neighbours_A": {"Si": [2.34, 2.35, 2.37, 2.4, 2.75], "Mo": [2.46, 2.5, 2.87]}, "next_atom_beyond_those_A": 3.26, "Voronoi_volume_A3": 13.1, "from_the_nearest_Mo_site_A": 2.2}, "host_atoms_well_off_their_sites": 2, "over_the_lowest_form_eV": {"r²SCAN": 2.14}}, {"form": "K", "atoms_between_sites": ["Mo", "Si"], "Mo_atom_farthest_off_a_site": {"height_A": 3.97, "neighbours_A": {"Si": [2.35, 2.35, 2.37, 2.4, 2.75], "Mo": [2.46, 2.5, 2.87]}, "next_atom_beyond_those_A": 3.26, "Voronoi_volume_A3": 13.1, "from_the_nearest_Mo_site_A": 2.22}, "host_atoms_well_off_their_sites": 2, "over_the_lowest_form_eV": {"r²SCAN": 2.14}}], "main_hops": [{"hop": 1, "between_forms": ["E", "D"], "atoms_that_move_A": [["Mo", 0.72]], "Mo_at_the_top": {"height_A": 0.84, "neighbours_A": {"Si": [2.3, 2.3, 2.3, 2.69, 2.71, 2.71], "Mo": [2.4, 2.88, 2.88]}, "next_atom_beyond_those_A": 3.28, "Voronoi_volume_A3": 13.1}, "top_over_its_two_ends_eV": {"r²SCAN": [0.13, 0.13]}, "top_over_the_lowest_form_eV": {"r²SCAN": 1.47}}, {"hop": 2, "between_forms": ["A", "E"], "atoms_that_move_A": [["Si", 1.88], ["Mo", 1.31]], "Si_at_the_top": {"height_A": 1.43, "neighbours_A": {"Si": [2.16, 2.2, 2.2], "Mo": [2.3, 2.47, 2.58, 2.58, 2.63]}, "next_atom_beyond_those_A": 3.55, "Voronoi_volume_A3": 11.2}, "top_over_its_two_ends_eV": {"r²SCAN": [1.58, 0.24]}, "top_over_the_lowest_form_eV": {"r²SCAN": 1.58}}, {"hop": 3, "between_forms": ["J", "K"], "atoms_that_move_A": [["Si", 1.45], ["Si", 1.45], ["Mo", 1.4]], "Si_at_the_top": {"height_A": 3.9, "neighbours_A": {"Mo": [2.29, 2.41, 2.43, 2.47], "Si": [2.31, 2.35, 2.58, 2.74]}, "next_atom_beyond_those_A": 3.18, "Voronoi_volume_A3": 12.5, "Bader_charge_e": 0.13}, "top_over_its_two_ends_eV": {"r²SCAN": [0.86, 0.86]}, "top_over_the_lowest_form_eV": {"r²SCAN": 3.0}}, {"hop": 4, "between_forms": ["D", "I"], "atoms_that_move_A": [["Mo", 1.77], ["Mo", 1.75], ["Si", 1.42], ["Si", 1.33]], "Mo_at_the_top": {"height_A": 1.16, "neighbours_A": {"Si": [2.26, 2.28, 2.39], "Mo": [2.33]}, "next_atom_beyond_those_A": 2.66, "Voronoi_volume_A3": 13.0, "Bader_charge_e": -0.26}, "top_over_its_two_ends_eV": {"r²SCAN": [1.8, 1.27]}, "top_over_the_lowest_form_eV": {"r²SCAN": 3.13}}, {"hop": 5, "between_forms": ["I", "K"], "atoms_that_move_A": [["Mo", 1.51], ["Si", 1.46], ["Si", 1.22]], "Mo_at_the_top": {"height_A": 3.81, "neighbours_A": {"Si": [2.23, 2.25, 2.47, 2.55], "Mo": [2.52, 2.61]}, "next_atom_beyond_those_A": 2.8, "Voronoi_volume_A3": 13.6}, "top_over_its_two_ends_eV": {"r²SCAN": [1.39, 1.1]}, "top_over_the_lowest_form_eV": {"r²SCAN": 3.24}}, {"hop": 6, "between_forms": ["J", "F"], "atoms_that_move_A": [["Mo", 2.02], ["Si", 1.59], ["Si", 1.58]], "Mo_at_the_top": {"height_A": 3.05, "neighbours_A": {"Si": [2.23, 2.28, 2.58, 2.64, 2.67, 2.67], "Mo": [2.49, 2.52]}, "next_atom_beyond_those_A": 3.2, "Voronoi_volume_A3": 13.5}, "top_over_its_two_ends_eV": {"r²SCAN": [1.15, 1.82]}, "top_over_the_lowest_form_eV": {"r²SCAN": 3.29}}], "lowest_route_along_[010]": {"hops_in_a_repeat": 3, "repeat_A": {"[010]": 3.2, "[-301]": 0.0}, "highest_hop": 2, "migration_barrier_eV": {"r²SCAN": 1.58, "PBEsol": 1.54, "RPBE": 1.51}}, "lowest_route_along_[-301]": {"hops_in_a_repeat": 7, "repeat_A": {"[010]": 4.8, "[-301]": 6.19}, "highest_hop": 6, "migration_barrier_eV": {"r²SCAN": 3.29, "PBEsol": 3.25, "RPBE": 3.15}}}], "result": {"in the perfect crystal": {"migration_barrier_eV": {"r²SCAN": 1.38, "PBEsol": 1.23, "RPBE": 1.26}}, "along [010]": {"migration_barrier_eV": {"r²SCAN": 1.58, "PBEsol": 1.54, "RPBE": 1.51}}, "along [-301]": {"migration_barrier_eV": {"r²SCAN": 3.29, "PBEsol": 3.25, "RPBE": 3.15}}, "segregation_energy_eV_negative_if_bound": {"r²SCAN": -2.17, "PBEsol": -2.17, "RPBE": -2.12}, "easiest_top_over_the_lowest_state_in_the_perfect_crystal_eV": {"r²SCAN": -0.59, "PBEsol": -0.63, "RPBE": -0.61}, "easiest_direction_less_the_perfect_crystal_eV": {"r²SCAN": 0.2, "PBEsol": 0.31, "RPBE": 0.25}, "agreement": "The methods agree on the sign. In r²SCAN, PBEsol and RPBE the migration barrier is higher along the boundary. They span 0.11 eV, or 35% of the largest.", "with_the_segregation_energy_counted": {"about": "That difference plus the segregation energy is the change in the activation energy of the flux that this defect carries, while it's dilute and in equilibrium with the perfect crystal. A strongly bound one soon fills its sites, and then gains less. Another defect may carry more.", "easiest_direction_less_the_perfect_crystal_eV": {"r²SCAN": -1.97, "PBEsol": -1.86, "RPBE": -1.87}, "agreement": "The methods agree on the sign. In r²SCAN, PBEsol and RPBE that flux has a lower activation energy along the boundary. They span 0.11 eV, or 6% of the largest."}, "log10_rates": {"about": "The common logarithm of (kT/h) exp(−E/kT), per second, with that migration barrier as E. The prefactor is assumed, and entropies and correlation are left out, so it may be off by a few powers of ten. It's for a defect that is already there.", "at_100_C": {"easiest direction": {"r²SCAN": -8.4, "PBEsol": -7.9, "RPBE": -7.5, "spread": 0.9}, "perfect crystal": {"r²SCAN": -5.7, "PBEsol": -3.7, "RPBE": -4.1, "spread": 2.0}}, "at_400_C": {"easiest direction": {"r²SCAN": 1.3, "PBEsol": 1.6, "RPBE": 1.8, "spread": 0.5}, "perfect crystal": {"r²SCAN": 2.8, "PBEsol": 3.9, "RPBE": 3.7, "spread": 1.1}}}}, "structures": {"of": "the Mo interstitial, at the boundary, relaxed in r²SCAN", "cell_A": [[8.0044, 6.1925, 0.0], [-8.0044, 6.1925, 0.0], [0.0, 0.0, 24.2458]], "boundary_at_z_A": 12.12, "symbols": "Si Si Si Si Si Si Si Si Si Si Mo Mo Mo Mo Mo Si Si Si Si Si Si Si Si Si Si Si Si Si Si Si Si Si Si Si Si Si Si Si Si Si Si Si Si Si Si Si Si Si Si Si Si Si Si Si Si Si Si Si Si Si Si Si Si Si Si Si Si Si Si Si Si Si Si Si Si Si Si Si Si Si Si Si Si Si Si Si Si Si Si Si Si Si Si Si Si Si Si Si Si Si Si Si Si Si Si Si Si Si Si Si Si Si Si Si Si Si Si Si Si Si Si Si Si Si Si Mo Mo Mo Mo Mo Mo Mo Mo Mo Mo Mo Mo Mo Mo Mo Mo Mo Mo Mo Mo Mo Mo Mo Mo Mo Mo Mo Mo Mo Mo Mo Mo Mo Mo Mo Mo Mo Mo Mo Mo Mo Mo Mo Mo Mo Mo Mo Mo Mo Mo Mo Mo Mo Mo Mo Mo", "lowest_form_A": [[-2.4, 6.36, 0.0], [-4.0, 8.53, 0.0], [0.8, 6.36, 0.0], [-0.8, 8.53, 0.0], [2.4, 0.17, 0.0], [0.8, 2.33, 0.0], [4.0, 6.36, 0.0], [2.4, 8.53, 0.0], [7.2, 6.36, 0.0], [5.6, 8.53, 0.0], [-2.4, 10.54, 0.0], [0.8, 10.54, 0.0], [2.4, 4.34, 0.0], [4.0, 10.54, 0.0], [7.2, 10.54, 0.0], [-0.81, 10.11, 2.01], [-2.4, 12.19, 2.0], [-4.01, 7.63, 4.0], [-2.41, 9.72, 4.03], [-2.4, 11.35, 6.0], [-2.41, 7.24, 6.04], [-2.4, 8.87, 8.03], [-0.8, 10.94, 8.03], [-2.4, 6.36, 10.08], [-3.99, 8.43, 10.05], [-1.58, 11.96, 12.12], [-0.73, 9.92, 12.12], [-3.99, 8.43, 14.19], [-2.4, 6.36, 14.16], [-0.8, 10.93, 16.22], [-2.39, 8.86, 16.22], [-2.4, 7.24, 18.21], [-2.4, 11.35, 18.24], [-2.4, 9.72, 20.22], [-4.0, 7.63, 20.24], [-2.4, 12.19, 22.24], [-0.8, 10.11, 22.24], [2.4, 10.11, 2.01], [0.8, 12.19, 2.0], [-0.81, 7.63, 4.0], [0.8, 9.72, 4.02], [0.8, 11.35, 6.0], [0.78, 7.24, 6.02], [0.8, 8.87, 8.02], [2.4, 10.94, 8.04], [0.77, 6.41, 9.99], [-0.82, 8.48, 10.05], [0.84, 12.11, 12.12], [2.38, 10.11, 12.12], [-0.81, 8.47, 14.2], [0.78, 6.41, 14.25], [2.4, 10.94, 16.2], [0.8, 8.87, 16.23], [0.79, 7.24, 18.22], [0.81, 11.35, 18.24], [0.8, 9.72, 20.22], [-0.8, 7.63, 20.24], [0.81, 12.19, 22.24], [2.41, 10.11, 22.24], [4.0, 3.92, 2.01], [2.4, 6.0, 2.0], [0.8, 1.44, 4.0], [2.4, 3.53, 4.03], [2.4, 5.16, 6.01], [2.41, 1.05, 6.04], [2.39, 2.67, 8.04], [4.0, 4.74, 8.05], [2.39, 0.18, 10.07], [0.82, 2.28, 10.07], [1.89, 5.9, 12.12], [3.99, 3.54, 12.12], [0.82, 2.28, 14.18], [2.4, 0.18, 14.18], [4.01, 4.74, 16.2], [2.4, 2.67, 16.21], [2.41, 1.05, 18.21], [2.4, 5.16, 18.24], [2.41, 3.53, 20.22], [0.81, 1.44, 20.24], [2.4, 6.0, 22.24], [4.01, 3.92, 22.24], [5.6, 10.11, 2.01], [4.0, 12.19, 2.0], [2.4, 7.63, 4.0], [4.0, 9.72, 4.03], [4.0, 11.35, 6.01], [4.0, 7.25, 6.02], [4.0, 8.89, 8.02], [5.6, 10.95, 8.05], [3.99, 6.47, 9.87], [2.39, 8.52, 10.07], [4.0, 12.15, 12.12], [5.61, 10.07, 12.12], [2.39, 8.52, 14.17], [3.99, 6.47, 14.38], [5.61, 10.95, 16.2], [4.01, 8.89, 16.23], [4.0, 7.25, 18.23], [4.01, 11.35, 18.23], [4.01, 9.72, 20.22], [2.4, 7.63, 20.24], [4.01, 12.19, 22.24], [5.61, 10.11, 22.24], [8.8, 10.11, 2.01], [7.2, 12.19, 2.0], [5.6, 7.63, 4.0], [7.2, 9.72, 4.03], [7.2, 11.35, 6.01], [7.21, 7.25, 6.02], [7.2, 8.88, 8.03], [8.81, 10.94, 8.05], [7.21, 6.43, 9.94], [5.6, 8.51, 10.09], [7.2, 12.14, 12.12], [8.76, 9.99, 12.12], [5.6, 8.51, 14.16], [7.22, 6.43, 14.31], [8.82, 10.94, 16.2], [7.21, 8.88, 16.22], [7.22, 7.25, 18.22], [7.21, 11.35, 18.23], [7.21, 9.72, 20.22], [5.61, 7.63, 20.24], [7.21, 12.19, 22.24], [8.81, 10.11, 22.24], [-2.41, 8.06, 2.0], [-0.8, 11.78, 4.01], [-4.01, 9.3, 6.03], [-4.0, 6.81, 8.05], [-2.38, 10.52, 10.02], [-2.38, 7.97, 12.12], [-2.38, 10.52, 14.23], [-4.0, 6.81, 16.2], [-0.8, 9.29, 18.23], [-0.8, 11.78, 20.24], [-2.39, 8.06, 22.24], [0.79, 8.06, 2.0], [2.4, 11.78, 4.01], [-0.81, 9.29, 6.01], [-0.8, 6.81, 8.04], [0.81, 10.52, 10.0], [0.78, 8.06, 12.12], [0.81, 10.52, 14.25], [-0.8, 6.81, 16.21], [2.41, 9.29, 18.23], [2.41, 11.78, 20.24], [0.81, 8.06, 22.24], [2.39, 1.86, 2.01], [4.0, 5.58, 4.01], [0.8, 3.1, 6.02], [0.8, 0.62, 8.03], [2.39, 4.33, 10.06], [2.37, 1.78, 12.12], [2.4, 4.33, 14.19], [0.81, 0.62, 16.22], [4.0, 3.11, 18.22], [4.01, 5.58, 20.24], [2.41, 1.86, 22.24], [3.99, 8.06, 2.0], [5.6, 11.78, 4.01], [2.4, 9.3, 6.01], [2.39, 6.83, 8.02], [4.01, 10.55, 10.03], [3.92, 8.21, 12.12], [4.01, 10.55, 14.21], [2.4, 6.82, 16.22], [5.61, 9.3, 18.23], [5.61, 11.78, 20.24], [4.01, 8.06, 22.24], [7.19, 8.06, 2.0], [8.8, 11.78, 4.01], [5.6, 9.3, 6.02], [5.6, 6.82, 8.01], [7.2, 10.52, 10.04], [7.22, 8.06, 12.12], [7.2, 10.52, 14.2], [5.61, 6.82, 16.24], [8.81, 9.3, 18.22], [8.81, 11.78, 20.24], [7.22, 8.06, 22.24], [4.15, 5.77, 12.12]], "top_of_the_easiest_route_A": [[-2.4, 6.36, 0.0], [-4.0, 8.53, 0.0], [0.8, 6.36, 0.0], [-0.8, 8.53, 0.0], [2.4, 0.17, 0.0], [0.8, 2.33, 0.0], [4.0, 6.36, 0.0], [2.4, 8.53, 0.0], [7.2, 6.36, 0.0], [5.6, 8.53, 0.0], [-2.4, 10.54, 0.0], [0.8, 10.54, 0.0], [2.4, 4.34, 0.0], [4.0, 10.54, 0.0], [7.2, 10.54, 0.0], [-0.82, 10.12, 2.0], [-2.42, 12.2, 2.0], [-4.02, 7.64, 4.0], [-2.42, 9.73, 4.02], [-2.42, 11.37, 6.01], [-2.42, 7.26, 6.04], [-2.42, 8.88, 8.02], [-0.84, 10.95, 8.05], [-2.42, 6.42, 10.09], [-4.0, 8.47, 10.04], [-2.36, 12.99, 10.69], [-0.83, 10.14, 12.16], [-3.96, 8.46, 14.2], [-2.38, 6.38, 14.17], [-0.74, 10.94, 16.25], [-2.36, 8.81, 16.28], [-2.38, 7.22, 18.21], [-2.38, 11.33, 18.24], [-2.38, 9.71, 20.22], [-3.98, 7.62, 20.24], [-2.38, 12.19, 22.24], [-0.78, 10.11, 22.24], [2.38, 10.12, 2.0], [0.78, 12.2, 2.0], [-0.83, 7.64, 4.0], [0.77, 9.73, 4.02], [0.78, 11.36, 6.0], [0.75, 7.26, 6.02], [0.77, 8.88, 8.03], [2.39, 10.96, 8.04], [0.74, 6.43, 10.07], [-0.83, 8.5, 10.1], [0.78, 12.16, 12.19], [2.39, 10.1, 12.13], [-0.76, 8.43, 14.17], [0.81, 6.39, 14.18], [2.42, 10.94, 16.19], [0.82, 8.85, 16.22], [0.81, 7.23, 18.23], [0.83, 11.34, 18.24], [0.83, 9.71, 20.23], [-0.78, 7.62, 20.25], [0.82, 12.19, 22.24], [2.42, 10.1, 22.24], [3.98, 3.92, 2.0], [2.38, 6.0, 2.0], [0.78, 1.45, 4.0], [2.38, 3.53, 4.02], [2.37, 5.16, 6.0], [2.4, 1.07, 6.02], [2.38, 2.68, 8.01], [3.98, 4.75, 8.03], [2.41, 0.22, 10.08], [0.78, 2.33, 10.08], [2.4, 5.99, 12.17], [3.84, 3.7, 11.98], [0.83, 2.27, 14.17], [2.43, 0.19, 14.18], [4.04, 4.71, 16.21], [2.42, 2.66, 16.21], [2.42, 1.03, 18.2], [2.42, 5.14, 18.24], [2.42, 3.51, 20.22], [0.82, 1.43, 20.24], [2.42, 5.99, 22.24], [4.02, 3.91, 22.24], [5.58, 10.12, 2.0], [3.98, 12.2, 2.0], [2.38, 7.64, 4.0], [3.98, 9.73, 4.03], [3.98, 11.36, 6.0], [3.98, 7.25, 6.04], [3.93, 8.89, 7.99], [5.58, 11.0, 8.03], [3.6, 6.33, 10.03], [2.37, 8.51, 10.09], [4.0, 12.21, 12.14], [5.61, 10.1, 12.14], [2.39, 8.51, 14.16], [3.91, 6.59, 14.37], [5.63, 10.94, 16.18], [4.03, 8.88, 16.22], [4.03, 7.23, 18.21], [4.03, 11.34, 18.23], [4.03, 9.71, 20.21], [2.42, 7.62, 20.24], [4.02, 12.18, 22.24], [5.62, 10.1, 22.23], [8.79, 10.12, 2.0], [7.18, 12.2, 2.0], [5.58, 7.64, 4.0], [7.18, 9.73, 4.02], [7.18, 11.36, 6.0], [7.17, 7.25, 6.04], [7.22, 8.89, 8.0], [8.76, 10.97, 8.02], [7.64, 6.34, 10.03], [5.55, 8.83, 9.86], [7.21, 12.22, 12.14], [8.81, 10.09, 12.13], [5.65, 8.48, 14.15], [7.19, 6.36, 14.15], [8.84, 10.93, 16.19], [7.23, 8.86, 16.2], [7.23, 7.23, 18.21], [7.23, 11.33, 18.22], [7.23, 9.71, 20.21], [5.63, 7.62, 20.24], [7.22, 12.18, 22.24], [8.82, 10.1, 22.24], [-2.44, 8.06, 2.01], [-0.82, 11.79, 4.02], [-4.02, 9.31, 6.02], [-4.03, 6.83, 8.05], [-2.43, 10.51, 9.99], [-2.4, 8.03, 12.12], [-2.27, 10.39, 14.38], [-3.99, 6.79, 16.2], [-0.76, 9.28, 18.25], [-0.78, 11.77, 20.24], [-2.37, 8.05, 22.24], [0.76, 8.06, 2.01], [2.38, 11.78, 4.01], [-0.82, 9.31, 6.02], [-0.83, 6.82, 8.05], [0.81, 10.49, 10.06], [0.79, 8.06, 12.12], [0.83, 10.52, 14.18], [-0.76, 6.78, 16.2], [2.42, 9.28, 18.22], [2.42, 11.77, 20.23], [0.84, 8.05, 22.24], [2.37, 1.87, 2.01], [3.98, 5.59, 4.02], [0.78, 3.11, 6.02], [0.81, 0.63, 8.01], [2.31, 4.3, 10.0], [2.37, 1.82, 12.12], [2.44, 4.33, 14.19], [0.82, 0.6, 16.19], [4.01, 3.08, 18.24], [4.02, 5.58, 20.24], [2.44, 1.86, 22.24], [3.97, 8.06, 2.01], [5.58, 11.78, 4.01], [2.37, 9.3, 6.02], [2.35, 6.82, 8.02], [3.94, 10.59, 10.05], [3.97, 8.17, 12.09], [4.04, 10.54, 14.18], [2.41, 6.81, 16.23], [5.63, 9.28, 18.21], [5.62, 11.76, 20.23], [4.04, 8.05, 22.24], [7.17, 8.06, 2.01], [8.78, 11.78, 4.01], [5.58, 9.31, 6.03], [5.58, 6.86, 8.06], [7.19, 10.58, 10.07], [7.22, 8.05, 12.12], [7.25, 10.52, 14.17], [5.63, 6.81, 16.22], [8.83, 9.28, 18.21], [8.83, 11.76, 20.23], [7.24, 8.05, 22.24], [5.02, 5.59, 12.55]]}, "run_times": ["search for forms and paths on the learned potential PET-MAD, 2 runs (181 atoms): 79 to 14,633 s each on 16 vCPUs (AMD EPYC, AMD EPYC 9755).", "r²SCAN relaxations of forms, paths and saddles in the DFT code, 76 runs (82 to 181 atoms): 63 to 14,984 s each on 8 vCPUs (AMD EPYC, Intel Xeon).", "search for forms and paths on the learned potential PET-MAD, 34 runs (82 to 181 atoms): 3 to 2,588 s each on 8 vCPUs (AMD EPYC, AMD EPYC 9755, Intel Xeon).", "r²SCAN relaxations of forms, paths and saddles in the DFT code, 19 runs (181 atoms): 10 to 46 s each on one H100.", "force constants on the learned potential PET-MAD, from which DFT's optimiser starts, 10 runs (181 atoms): 45 to 92 s each on 8 vCPUs (AMD EPYC, AMD EPYC 9755, Intel Xeon).", "r²SCAN single point, with a search for lower electronic states, in the DFT code, 14 runs (180 to 181 atoms): 566 to 1,420 s each on 16 vCPUs (AMD EPYC, AMD EPYC 9755, Intel Xeon 6975P-C, Intel Xeon Platinum 8375C, Intel Xeon Platinum 8488C).", "r²SCAN single point, with a search for lower electronic states, in the DFT code, 6 runs (181 to 433 atoms): 31 to 97 s each on one H100.", "PBEsol stresses of the perfect crystal, for its lattice, in the DFT code (3 atoms): 20 s on 16 vCPUs (AMD EPYC).", "PBEsol single point, with a search for lower electronic states, in the DFT code, 6 runs (181 to 433 atoms): 18 to 35 s each on one H100.", "RPBE stresses of the perfect crystal, for its lattice, in the DFT code (3 atoms): 19 s on 16 vCPUs (AMD EPYC).", "RPBE single point, with a search for lower electronic states, in the DFT code, 6 runs (181 to 433 atoms): 17 to 32 s each on one H100.", "PBEsol single point, with a search for lower electronic states, in the DFT code (180 atoms): 156 s on 16 vCPUs (AMD EPYC).", "RPBE single point, with a search for lower electronic states, in the DFT code (180 atoms): 185 s on 16 vCPUs (AMD EPYC).", "r²SCAN single point, with a search for lower electronic states, in the DFT code, 8 runs (81 to 82 atoms): 231 to 1,290 s each on 8 vCPUs (AMD EPYC, Intel Xeon).", "PBEsol single point, with a search for lower electronic states, in the DFT code, 4 runs (81 to 82 atoms): 78 to 129 s each on 8 vCPUs (AMD EPYC, Intel Xeon).", "RPBE single point, with a search for lower electronic states, in the DFT code, 4 runs (81 to 82 atoms): 89 to 140 s each on 8 vCPUs (AMD EPYC, Intel Xeon).", "r²SCAN relaxation (82 atoms): 52 s on 8 vCPUs (AMD EPYC).", "rev-vdW-DF2 stresses of the perfect crystal, for its lattice, in the DFT code (3 atoms): 36 s on 16 vCPUs (Intel Xeon).", "rev-vdW-DF2 single point, with a search for lower electronic states, in the DFT code, 2 runs (81 to 82 atoms): 104 to 112 s each on 8 vCPUs (AMD EPYC).", "r²SCAN relaxation (433 atoms): 21 s on one H100.", "rev-vdW-DF2 single point, with a search for lower electronic states, in the DFT code, 2 runs (432 to 433 atoms): 34 to 39 s each on one H100."]}